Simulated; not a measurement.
{"step": "SiHCl2* → SiHCl* + Cl*", "face": "CsCl-type RuSi(110)", "method": "r²SCAN+rVV10 single points in two plane-wave PAW programs, our DFT code and VASP 6.6.1 (at 600 eV, mostly on its GW or hard potentials, with real-space projectors and from a rough start in RPBE), on a saddle and the minima on its two sides, as rev-vdW-DF2 made them from a learned potential's path. They share the slab of 64 atoms, the k-mesh and the smearing. Both values are without spin, so that they can be compared. rev-vdW-DF2 found no moment at the saddle, though r²SCAN may have a lower, magnetic state. The minima needn't be the lowest states of the reactants and products, and a star marks what is adsorbed. This tests the programs, and says nothing of the functional's own error.", "bonded": {"before": "Si to 2 Ru; H to 1 Ru", "top": "Si to 2 Ru and 1 Si; H to 1 Ru; Cl to 1 Ru", "after": "Si to 2 Ru and 1 Si; H to 1 Ru; Cl to 1 Ru"}, "top_above_the_minimum_before_it_eV": {"our DFT code": 0.785, "VASP": 0.797, "difference": "0.012 eV, 1.5% of their mean size"}, "top_above_the_minimum_after_it_eV": {"our DFT code": 0.033, "VASP": 0.033, "difference": "0.000 eV, of values near zero"}, "run_times": ["r²SCAN+rVV10 single point on a slab in our DFT code, with a search for lower electronic states, 3 runs (68 atoms): 95 to 126 s each on 16 vCPUs (AMD EPYC)."]}